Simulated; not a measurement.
{"material": "R-3m Sb₂Te₃(0001) on P-62m CaAgAs(10-10)", "family": "junctions of semiconductors and insulators", "design": {"substrate": "CaAgAs", "film": "Sb2Te3", "fit": 1}, "method": "One abrupt interface between two stoichiometric slabs in vacuum, at 0 K, with the film strained to the substrate. Indices are on the axes of each space group's standard setting. Each crystal was relaxed beforehand in r²SCAN+rVV10 in VASP. The learned potential PET-MAD ranked its faces and endings, and with D3 chose the arrangement, and but for magnetic metals and some other magnets set the film's thinning and inner displacements and each slab's far face, which DFT holds as they are. r²SCAN+rVV10 in our DFT code (PAW, 480 eV, dipole correction) relaxed up to 6 Å on each side of the interface, and the same atoms of each slab alone, for up to three pairs of endings. The values are those of the pair whose joined cell has the lowest energy in that DFT, once their unlike far faces are allowed for. The joined cells have the same atoms, and what one far face costs more than another is taken from single points of the same method, on slabs as wide as one repeat of the ending, which have those far faces, as the potential relaxed them, under the same top. Band edges are those of the unstrained bulk crystals in HSE06, plus any spin–orbit shift, lined up by the atoms' potentials in each slab's middle, and followed to the interface along any field there. The spin–orbit shifts of CaAgAs and Sb₂Te₃ are HSE06's own, on that build. They're how far the whole zone's edges move, against the mean potential, when the coupling is turned on.", "check_against_measurements": {"summary": "The valence offsets were compared with published measurements on 103 pairs, whatever face was measured, and the conduction offsets on 40, many of them derived from measured gaps. They were 0.91 and 0.93 eV off (root mean square). Half of the valence offsets were within 0.38 eV, but 19 missed by over 1 eV, and the worst by 3.9 eV. Sorted afterwards, those with a face that is said to be made neutral by a partly filled plane, or with a warning of a field, did no better than predicting no change, and those with a gap of over 6 eV were about 1.2 eV off. The work and the dipole are unchecked. About a fifth of the library was added after this comparison: most of its magnets, ordered alloys and semimetals, every crystal of over 24 atoms, and those with Pr, Nd or a noble gas.", "properties": {"valence offset": {"bar": "missed, with a mean error in a change of 0.92 eV, against a bar of 0.35 and 1.76 for predicting no change", "least_change_taken_as_resolved": "0.95 eV"}, "conduction offset": {"bar": "missed, with a mean error in a change of 0.70 eV, against a bar of 0.35 and 1.42 for predicting no change", "least_change_taken_as_resolved": "0.95 eV"}}}, "known_limit": "Our DFT code often warns that a k-mesh, which is shifted off Γ, lacks the crystal's symmetry. For 107 bulk crystals with that warning, the HSE06 gaps were within 0.1 eV of VASP's. Its effect on the slabs is untested.", "warnings": ["Nothing tests how far the two crystals would react in time, or whether this interface could be grown. Other faces, endings or oxygen contents can give very different values."], "caution": "Some of these results are doubtful; see the notes after them.", "substrate": {"formula": "CaAgAs", "space_group": "P-62m", "lattice_lengths_A": [7.18, 7.18, 4.264], "face": "(10-10)", "cells_in_the_ending": 1, "outer_planes_before_relaxing": "CaAgAs, Ag at 1.6 Å, As at 2.1 Å, Ca at 2.6 Å", "on_the_relaxed_bare_face": "each element's outermost atom lies at a depth of 0.0 Å for As, 0.1 Å for Ca and 0.3 Å for Ag", "hse06_gap_eV": 0.06, "r2scan_rvv10_gap_without_spin_orbit_coupling_eV": 0.1, "spin_orbit_coupling_included": true, "bare_ionisation_energy_eV": 3.33, "bare_electron_affinity_eV": 3.27}, "film": {"formula": "Sb2Te3", "space_group": "R-3m", "lattice_lengths_A": [4.282, 4.282, 31.137], "face": "(0001)", "cells_in_the_ending": 1, "outer_planes_before_relaxing": "Te, Sb at 1.7 Å", "on_the_relaxed_bare_face": "each element's outermost atom lies at a depth of 0.0 Å for Te and 1.7 Å for Sb", "note": "The lattice lengths are the unstrained crystal's, and the bare levels the strained film's.", "hse06_gap_eV": null, "r2scan_rvv10_gap_without_spin_orbit_coupling_eV": 0.32, "spin_orbit_coupling_included": true, "bare_ionisation_energy_eV": null, "bare_electron_affinity_eV": null}, "fit": "2 cells of Sb₂Te₃(0001) on 1 of CaAgAs(10-10), with [1-210] along [0001], in 30.6 Å² and 66 atoms; the film is strained by −0.4% and −3.2% in the plane and +1.9% along its normal", "values": {"valence_offset_eV": null, "conduction_offset_eV": null, "work_of_separation_J_per_m2": 0.76, "shortest_distance_across_A": 3.11, "interface_dipole_eV": null, "alignment": null}, "standard_errors": {"valence_offset_eV": null, "conduction_offset_eV": null, "interface_dipole_eV": null}, "definitions": {"valence_offset_eV": "The film's valence edge less the substrate's.", "conduction_offset_eV": "The film's conduction edge less the substrate's.", "work_of_separation_J_per_m2": "The energy to part the interface into two relaxed slabs, with the film still strained.", "shortest_distance_across_A": "The shortest distance between an atom of the substrate and one of the film.", "interface_dipole_eV": "How far joining raises the film's levels against the substrate's, from where a common vacuum level puts them.", "standard_errors": "Rough allowances for tied endings, a field in a slab, charge in r²SCAN's bands or a semimetal's gap on the k-mesh. They aren't statistical, and leave out the method's own error."}, "search": ["the learned potential PET-MAD, with D3's dispersion, relaxed 48 placings of 3 pairs of endings, and has a work of separation of 0.86 J/m² for this one", "CaAgAs ends, before relaxing and in one cell of its face, in CaAgAs, Ag at 1.6 Å, As at 2.1 Å, Ca at 2.6 Å", "Sb₂Te₃ ends, before relaxing and in one cell of its face, in Te, Sb at 1.7 Å"], "other_endings": null, "bonding": "shortest distance across 3.11 Å (Te–As, the film's atom first); contacts within 1.17 times their covalent radii and 0.7 Å of both atoms' shortest: Te–Ca 9.8 per nm² at 3.23–3.41 Å, Te–Ag 6.5 per nm² at 3.25–3.30 Å", "structure": {"cell_A": [[4.264, 0.0, 0.0], [0.0, 7.18, 0.0], [0.0, 0.0, 67.2]], "symbols": "Ag As Ca Ca As Ag Ca Ag As Ag As Ca Ca As Ag Ca Ag As Ag As Ca Ca As Ag Ca Ag As Ag As Ca Ca As Ag Ca Ag As Te Sb Te Sb Te Te Sb Te Sb Te Te Sb Te Sb Te Te Sb Te Sb Te Te Sb Te Sb Te Te Sb Te Sb Te", "substrate_atoms": 36, "positions_from_the_learned_potential_A": [[2.13, 1.23, 6.6], [2.13, 3.75, 6.82], [0.0, 5.64, 7.19], [4.26, 2.27, 8.42], [2.13, 7.16, 8.87], [2.13, 4.5, 9.42], [4.26, 6.58, 10.92], [2.13, 1.82, 10.94], [4.26, 3.61, 11.0], [2.13, 4.49, 12.47], [2.13, 0.0, 13.0], [0.0, 2.1, 13.5], [0.0, 5.69, 14.57], [2.13, 3.59, 15.07], [2.13, 0.9, 15.59], [0.0, 2.97, 17.14], [2.13, 5.39, 17.14], [0.0, 7.18, 17.14], [2.13, 0.9, 18.69], [2.13, 3.59, 19.21], [0.0, 5.69, 19.71], [0.0, 2.1, 20.79], [2.13, 7.18, 21.29], [2.13, 4.49, 21.81], [0.0, 6.56, 23.36], [2.13, 1.8, 23.36], [0.0, 3.59, 23.36], [2.13, 4.49, 24.91], [2.13, 7.18, 25.36], [0.0, 2.08, 25.97], [4.26, 5.68, 26.92], [2.12, 3.59, 27.57], [2.14, 0.91, 27.93], [4.24, 2.94, 29.66], [2.14, 5.6, 29.34], [0.0, 0.1, 29.32], [2.08, 3.94, 60.6], [4.21, 2.76, 58.88], [2.07, 1.59, 56.87], [4.21, 0.42, 54.86], [4.2, 2.84, 53.13], [2.07, 1.58, 50.05], [2.07, 3.99, 48.31], [4.21, 2.81, 46.3], [2.07, 1.62, 44.29], [4.2, 0.44, 42.55], [4.2, 2.78, 39.47], [2.07, 1.6, 37.73], [2.08, 4.05, 35.71], [4.21, 2.95, 33.68], [2.09, 1.74, 31.97], [4.21, 0.35, 60.6], [2.08, 6.35, 58.88], [4.21, 5.18, 56.87], [2.07, 4.01, 54.86], [2.07, 6.43, 53.13], [4.2, 5.17, 50.05], [4.21, 0.4, 48.31], [2.07, 6.4, 46.3], [4.21, 5.21, 44.29], [2.07, 4.03, 42.55], [2.07, 6.37, 39.47], [4.21, 5.19, 37.73], [4.2, 0.41, 35.67], [2.08, 6.43, 33.78], [4.2, 5.28, 31.88]], "relaxed_positions_A": [[2.13, 1.23, 6.6], [2.13, 3.75, 6.82], [0.0, 5.64, 7.19], [4.26, 2.27, 8.42], [2.13, 7.16, 8.87], [2.13, 4.5, 9.42], [4.26, 6.58, 10.92], [2.13, 1.82, 10.94], [4.26, 3.61, 11.0], [2.13, 4.49, 12.47], [2.13, 0.0, 13.0], [0.0, 2.1, 13.5], [0.0, 5.69, 14.57], [2.13, 3.59, 15.07], [2.13, 0.9, 15.59], [0.0, 2.97, 17.14], [2.13, 5.39, 17.14], [0.0, 7.18, 17.14], [2.13, 0.9, 18.69], [2.13, 3.59, 19.21], [0.0, 5.69, 19.71], [0.0, 2.1, 20.79], [2.13, 7.18, 21.29], [2.13, 4.49, 21.81], [0.0, 6.56, 23.36], [2.13, 1.8, 23.36], [0.0, 3.59, 23.36], [2.13, 4.49, 24.91], [2.13, 7.19, 25.39], [-0.0, 2.1, 25.96], [4.26, 5.7, 26.96], [2.13, 3.6, 27.59], [2.13, 0.93, 27.95], [4.25, 2.96, 29.63], [2.12, 5.61, 29.35], [-0.0, 0.12, 29.4], [2.09, 3.86, 60.64], [4.23, 2.69, 58.91], [2.09, 1.52, 56.9], [4.22, 0.35, 54.9], [4.22, 2.76, 53.16], [2.08, 1.51, 50.08], [2.09, 3.92, 48.34], [4.22, 2.73, 46.33], [2.09, 1.54, 44.32], [4.22, 0.37, 42.58], [4.22, 2.7, 39.5], [2.09, 1.52, 37.76], [2.09, 3.97, 35.77], [4.22, 2.96, 33.66], [2.09, 1.71, 31.95], [4.22, 0.27, 60.64], [2.09, 6.28, 58.91], [4.22, 5.11, 56.9], [2.09, 3.94, 54.9], [2.09, 6.35, 53.16], [4.22, 5.1, 50.08], [4.22, 0.33, 48.34], [2.09, 6.32, 46.33], [4.22, 5.13, 44.32], [2.09, 3.96, 42.58], [2.08, 6.29, 39.5], [4.22, 5.11, 37.76], [4.22, 0.38, 35.68], [2.09, 6.4, 33.79], [4.21, 5.34, 31.82]], "largest_force_eV_per_A": 0.024}, "notes_on_the_results": {"warnings": ["Over the whole zone, and with spin–orbit coupling, HSE06 leaves Sb₂Te₃ next to no gap, so it has no band edges to line up.", "The comparison with measurements ranked the pairs of endings by their works of separation less the learned potential's costs of cutting their faces, and wasn't repeated with this ranking.", "The comparison with measurements had no search of the whole zone, and took every spin–orbit shift from r²SCAN, so it doesn't test how the edges of CaAgAs are found here."], "why_null": "Values of hse06_gap_eV, bare_ionisation_energy_eV, bare_electron_affinity_eV, valence_offset_eV, conduction_offset_eV, alignment, other_endings and interface_dipole_eV that aren't known to be sound are left out."}, "run_times": ["structure search with the learned potential PET-MAD and D3 (66 atoms): 147 s on 16 vCPUs (AMD EPYC).", "r²SCAN+rVV10 potentials and edges of a bulk crystal in our DFT code, 2 runs (5 to 9 atoms): 5 to 6 s each on 16 vCPUs (AMD EPYC).", "HSE06 band edges of a bulk crystal in our DFT code, 2 runs (5 to 9 atoms): 10 to 12 s each on 16 vCPUs (AMD EPYC).", "r²SCAN+rVV10 relaxation of a slab in our DFT code, 7 runs (30 to 66 atoms): 14 to 236 s each on 16 vCPUs (AMD EPYC, Intel Xeon).", "r²SCAN+rVV10 single point of a slab in our DFT code, 7 runs (30 to 66 atoms): 31 to 412 s each on 16 vCPUs (AMD EPYC, Intel Xeon).", "r²SCAN+rVV10 single points of two or three slabs that differ in their far faces, for the ranking, in our DFT code, 2 runs (36 to 45 atoms): 127 to 153 s each on 16 vCPUs (Intel Xeon).", "HSE06 band edges of CaAgAs, at listed points and over the zone, in our DFT code (9 atoms): 65 s on 16 vCPUs (Intel Xeon).", "HSE06 band edges of CaAgAs over the zone, without and with spin–orbit coupling, each started from r²SCAN, in our DFT code (9 atoms): 1,268 s on 16 vCPUs (Intel Xeon).", "HSE06 band edges of Sb₂Te₃, at listed points and over the zone, in our DFT code (5 atoms): 10 s on 16 vCPUs (AMD EPYC).", "HSE06 band edges of Sb₂Te₃ over the zone, without and with spin–orbit coupling, each started from r²SCAN, in our DFT code (5 atoms): 398 s on 16 vCPUs (Intel Xeon)."]}